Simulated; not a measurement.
{"formula": "Ba2PdGa10", "space_group": "I4/mmm", "property": "orbital make-up of the electronic states", "method": {"name": "r²SCAN, with Löwdin's projections of the states", "program": "our DFT code", "known_error": "In our tests on 61 crystals, our DFT code and VASP agreed within 0.05 eV on a centre and 1 point on a share nine times in ten, but another choice of orbitals often changes a share by 10 to 60% of itself, and typically moves a centre by 0.1 eV, or by 0.3 for an early metal's d and 0.7 for a metal's p."}, "notes": ["Our DFT code projects the states on free atoms' orbitals, made orthogonal by Löwdin's method, and our own script averages over energy, so counts and shares are approximate.", "A shell's centre is the mean energy of the middle 80% of its filled states, over all its element's atoms, and its marks are the means around their 10% and 90% points. Its count includes its share of the bonds, so a formally empty shell has one too.", "Energies are from the Fermi level, and states are counted down to −12 eV, or −17 for Ba 5p, Ga 4s and Ga 4p. A shell may have gaps between its marks, so its centre is a mean and needn't be a level. Weight in a distant band can pull a mark far out, and the centre too.", "Densities of states are of both spins, and are converged to about 5%, except beside narrow peaks and in dips. Those at the Fermi level are averaged over about 0.1 eV, so beside a steep edge they take in its tail.", "The rest of the states lies in shells that aren't named, such as most elements' outer s, or in no orbital, as between the atoms. Most metals' empty p shells aren't projected on, so their neighbours' counts and shares take in part of that weight.", "The empty d shell of Ba is projected on for the shares, and not for the counts.", "The d shell of Ba is wide enough to take in part of the neighbours' states, so its weight at the Fermi level can be too high.", "These states are calculated without spin–orbit coupling, which would split Ba 5p."], "values": {"filled_shells": {"Ba 5p": {"electrons_per_atom": 5.9, "centre_eV": -13.55, "lower_mark_eV": -13.8, "upper_mark_eV": -11.9}, "Pd 4d": {"electrons_per_atom": 9.2, "centre_eV": -3.66, "lower_mark_eV": -5.3, "upper_mark_eV": -2.1}, "Ga 4s": {"electrons_per_atom": 1.1, "centre_eV": -6.38, "lower_mark_eV": -9.4, "upper_mark_eV": -2.4}, "Ga 4p": {"electrons_per_atom": 2.2, "centre_eV": -3.25, "lower_mark_eV": -8.7, "upper_mark_eV": -0.6}}, "states_at_the_fermi_level_per_eV_per_atom": 0.3, "mean_states_per_eV_per_atom_in_ranges_from_the_fermi_level": {"−1.5 to 0 eV": 0.39, "−0.3 to 0 eV": 0.31, "0 to 0.3 eV": 0.31, "0 to 1.5 eV": 0.28}, "shares_at_the_fermi_level_percent": {"Ga 4p": 64, "Ba 5d": 18, "Ga 4s": 11, "Pd 4d": 3, "the rest": 4}, "states_at_the_fermi_level_per_eV_per_atom_of_its_element": {"Ba 5d": 0.35, "Pd 4d": 0.12, "Ga 4s": 0.044, "Ga 4p": 0.25}}, "structure": {"cell": {"a": 4.496, "c": 27.009}, "sites": [["Ba", "4e", 0, 0, 0.1474], ["Pd", "2a", 0, 0, 0], ["Ga", "4d", 0, 0.5, 0.25], ["Ga", "4e", 0, 0, 0.3024], ["Ga", "4e", 0, 0, 0.3987], ["Ga", "8g", 0, 0.5, 0.0491]], "relaxed_in": "r²SCAN", "starting_structure": "a guess, made by putting other elements into another crystal's structure, and relaxing or resizing it with learned potentials"}, "ground_state": {"method": "r²SCAN", "program": "our DFT code", "energy_above_hull_meV_per_atom": 2, "magnetic_order": "none"}, "notes_on_the_results": {"notes": ["Within 1.5 eV of the Fermi level the density of states, per eV and atom and averaged over about 0.1 eV, is highest (0.52) at the lower end of that range. Within 1.5 eV of the Fermi level it is lowest (0.19) at +0.85 eV."]}, "run_times": {"this_property": ["Our DFT code, r²SCAN single point with density of states, 2 runs (13 atoms, 8×8×8 k-mesh, 15×15×15 k-mesh for the density of states): 47 to 49 s each on 16 vCPUs (AMD EPYC).", "Of these, the runs added for the analysis of the shells (methods run: r²SCAN) used 13 vCPU-minutes.", "Of these, the runs added for the analysis of the Fermi level (methods run: r²SCAN) used 13 vCPU-minutes.", "A calculation may also rest on runs that weren't added for it."]}}